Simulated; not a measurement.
{"reaction": "Ti(N(CH3)2)4 + HI → Ti(N(CH3)2)3I + HN(CH3)2", "what": "Protolysis in the gas: the I of HI takes the place of N(CH3)2 on Ti, and that leaves with its H.", "about": "One reaction of two uncharged molecules in the gas. The first is a precursor for atomic layer or chemical vapour deposition, a fragment of one or the product of its earlier exchanges, and the other a co-reactant, etchant, by-product or radical that it may meet. Such reactions run where doses overlap, and are only analogues of those on a surface. The reaction was listed by rule, so the same pair may react faster in another way, and its molecules may never have been made. Each is taken as a monomer, though some, such as BH3 and many of Al's, dimerise. Formulas show which atoms are joined, and no multiple bonds.", "method": {"program": "PySCF 2.15.1, in Gaussian basis sets with density fitting. Elements beyond Kr have scalar-relativistic core potentials, and lighter ones no relativity.", "search": "The learned potential OrbMol-v2 searched each molecule's shapes, conformers and spins. It sought the path from random guesses with the bonds half made, and by drawing the free molecules together, and followed each saddle down on both sides. Isomers of one complex are taken to interconvert freely.", "structures": "The lowest few forms of each molecule and the lowest path's saddles were relaxed in ωB97X-D3(BJ), in def2-TZVP with def2-SVP on C and H. So were that path's intermediates, and the reactants' complex and the deepest one where the potential binds them by over 34 kJ/mol, in one whole spin. That functional also gave the harmonic vibrations (by finite differences), the dipoles, the Mayer bond orders and the Hirshfeld charges, whose free atoms are spherical, spin-restricted Hartree–Fock ones.", "energies": "Single points on those structures in def2-TZVPD, with no counterpoise correction. ωB97M-V is the main method, and each molecule has the spin that is lowest in it. Open shells are unrestricted, and so is a singlet saddle, pair's complex or molecule with a partly filled d shell, where ωB97X-D3(BJ) finds that lower. Those states were tested for stability only in that functional, from which the others start. The d⁰ molecules of Cr, Ru and Os were tested too, unless a doubt says otherwise, but are taken as open shells only where all four functionals prefer that by 8 kJ/mol or more, since exact exchange favours it. Other singlet molecules are restricted and untested. r²SCAN has no exact exchange, and usually puts barriers too low. Spin–orbit coupling is left out, but for the levels of free O, OH and halogen atoms, which are from separate first-order PBE0 runs in our DFT code.", "thermal_terms": "Ideal gases at 1 bar, of rigid rotors with unscaled harmonic vibrations, each in one conformer. The entropy of modes under about 100 cm⁻¹ is damped by Grimme's formula. All the methods share these terms.", "rates": "Transition-state theory from the free reactants over each saddle, with Eckart's tunnelling. That is in series with their meeting, as hard spheres 5 Å across, and with the products' parting, by detailed balance with such a meeting (or for a single product, with its falling apart at kT/h). They're forward rates, in the limit of high pressure, with any complex in a steady state. An error of 10 kJ/mol changes one eightfold at 300 °C. The shared entropies' error can be tenfold too, and isn't in the spread."}, "known_errors": ["Against measurements on small molecules, ωB97M-V missed three of our five marks. Its reaction enthalpies are off by 7 kJ/mol on average (8%) in 27 cases with no transition metal, which passed, and by 20 (24%) in 14 with one, which missed. Its 16 rates of abstraction are off threefold on average, which passed. Its 12 other rates are off twentyfold, and their changes between like cases by 106%, which missed. The worst are its only two of transition metals: Ti(NMe2)4 with NH3 is ten million times too slow, for no known reason, and Fe(CO)4 with H2, which changes spin, 20,000 times too fast. Its 20 activation energies are off by 7 kJ/mol (42%), which missed. In that order CCSD(T), which lacks that Ti case, is off by 6%, 16%, elevenfold, eightfold and 21%. Four more cases have no calculated rate. Nearly all the rates are of silanes and germanes, and none is of Mo, W, Ru, Rh or Ir, nor of an exchange between centres, a silylation, an addition to an oxo or a transfer of O.", "In 47 random cases with a rate, most of them small, a separate search from other random starts gave one over ten times higher in 1 (2%), by 300,000 times, and over ten times lower in 2.", "DFT refines only the potential's lowest saddle for a stage, unless that fails. "], "molecules": {"Ti(N(CH3)2)4": {"spin": "singlet", "reacting_bonds": ["Ti–N 1.90 Å, order 0.96"], "dipole_D": 0.0, "symmetry_number": 2}, "HI": {"spin": "singlet", "reacting_bonds": ["H–I 1.61 Å, order 0.99"], "dipole_D": 0.51, "symmetry_number": 1}, "Ti(N(CH3)2)3I": {"spin": "singlet", "reacting_bonds": ["Ti–I 2.63 Å, order 0.97"], "dipole_D": 4.32, "symmetry_number": 3}, "HN(CH3)2": {"spin": "singlet", "reacting_bonds": ["H–N 1.01 Å, order 0.98"], "dipole_D": 1.07, "symmetry_number": 1}}, "reaction_enthalpy_at_298_K_kJ_mol": {"ωB97M-V": -101.8, "PW6B95-D3(BJ)": -110.0, "PBE0-D3(BJ)": -107.4, "r²SCAN-D4": -104.2, "range": "8.2 kJ/mol, 8% of their mean size", "signs": "agree"}, "of_which_zero_point_kJ_mol": 19.9, "reaction_entropy_at_298_K_J_mol_K": 13.6, "ωB97M-V_reaction_free_energy_at_1_bar_kJ_mol": {"100 °C": -107.4, "200 °C": -109.4, "300 °C": -111.3, "400 °C": -113.1}, "paths": [{"whole_spin": "singlet", "tries": 236, "path": "The lowest that one search found. A lower one may exist.", "another_search": "Those tries were in two searches, and the other's path is 2.3 powers of ten slower at 300 °C in ωB97M-V.", "stages": [{"no_barrier": "On the potential the free reactants can fall together into the products' complex with no barrier. ωB97X-D3(BJ) single points at 19 places on that approach, from +7 to -157 kJ/mol over those molecules in their lowest spins, show none over 4 kJ/mol, though one between two of them wouldn't show, and that functional and basis tend to bind more than ωB97M-V does."}], "lowest_complexes_found": [{"what": "the products' complex", "enthalpy_over_the_free_reactants_at_298_K_kJ_mol": {"ωB97M-V": -134.2, "PW6B95-D3(BJ)": -140.4, "PBE0-D3(BJ)": -136.3, "r²SCAN-D4": -130.9, "range": "9.5 kJ/mol, 7% of their mean size", "signs": "agree"}, "entropy_at_298_K_J_mol_K": -166.9, "parting": ["Ti–N 2.41 Å, order 0.28", "H–I 3.12 Å, order 0.00"], "forming": ["Ti–I 2.69 Å, order 0.94", "H–N 1.02 Å, order 0.94"], "charge_on_the_first_reactants_atoms_e": 0.14}]}], "rates": {"caution": "Some of these results are doubtful; see the notes after them.", "no_saddle": "The methods enter only by the reaction's free energy, so their agreement says nothing of the rate's error.", "°C": [100, 200, 300, 400], "log10_rate_constant_cm3_per_molecule_and_s": {"hard spheres": [-9.6, -9.6, -9.5, -9.5]}, "ωB97M-V_log10_chance_per_collision": [0.0, 0.0, 0.0, 0.0], "ωB97M-V_limited_at_300_°C_by": "the reactants' meeting, so this is only a ceiling, and the need to line up can make the real rate far lower", "notes_on_the_results": {"caution": ["The other search's path has a saddle, whose enthalpy in ωB97M-V is -11 kJ/mol over the free reactants, and gives a log10 rate constant of -11.8 at 300 °C. The path here may go through as narrow a pass, whose entropy its ceiling leaves out, so the real rate may be as low as that."]}}, "doubts": ["Some of these results are doubtful; see the notes after them."], "notes_on_the_results": {"doubts": ["The other search's path has a saddle, whose enthalpy in ωB97M-V is -11 kJ/mol over the free reactants, and gives a log10 rate constant of -11.8 at 300 °C. The path here may go through as narrow a pass, whose entropy its ceiling leaves out, so the real rate may be as low as that."]}, "run_times": ["search over shapes, conformers and spins, with the learned potential OrbMol-v2, 2 runs (29 to 37 atoms): 112 to 196 s each on 16 vCPUs (AMD EPYC, Intel Xeon).", "ωB97X-D3(BJ) relaxations and vibrations, and single points in four functionals, in PySCF, 2 runs (29 to 37 atoms): 3,451 to 5,897 s each on 16 vCPUs (AMD EPYC, Intel Xeon).", "search over shapes, conformers and spins, with the learned potential OrbMol-v2, 2 runs (2 to 10 atoms): 7 to 25 s each on 4 vCPUs (AMD EPYC, Intel Xeon).", "ωB97X-D3(BJ) relaxations and vibrations, and single points in four functionals, in PySCF, 2 runs (2 to 10 atoms): 11 to 95 s each on 4 vCPUs (AMD EPYC).", "search for a reaction's path, with the learned potential OrbMol-v2, 2 runs (39 atoms): 2,824 to 3,497 s each on 16 vCPUs (AMD EPYC).", "ωB97X-D3(BJ) saddle search and vibrations, and single points in four functionals, in PySCF, 2 runs (39 atoms): 17,115 to 28,206 s each on 32 vCPUs (AMD EPYC, Intel Xeon).", "ωB97X-D3(BJ) relaxation of a complex, its vibrations, and single points in four functionals, in PySCF, 3 runs (39 atoms): 5,062 to 5,908 s each on 32 vCPUs (AMD EPYC).", "ωB97X-D3(BJ) single points along a path, in PySCF (39 atoms): 1,036 s on 32 vCPUs (AMD EPYC)."]}